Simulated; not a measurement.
{"series": "Adsorption of the hydrides of Si, P, S and Cl on θ-TaN(0001), with a full layer of NH in the places of the next N, beyond DFT", "what_changes": "the element", "about": "These values are gathered from the members' own records, and the series may have further members that aren't given here. A pair of members is compared in the methods that have both. The methods disagree on it if two put it in opposite orders, each by more than any stated margin, and it's otherwise too close to tell if one is within that margin. Signs are counted likewise. A percentage is null where the mean size is within the margin. Agreement between methods doesn't show that they're right.", "quantities": [{"quantity": "adsorption energy, in eV", "methods_and_checks": ["Plane-wave PAW DFT, with one adsorbate in a periodic slab's cell. A learned potential proposed the poses, r²SCAN+rVV10 relaxed the best, and the other functionals took its lowest structure, which they relaxed again on metals and left as it was elsewhere, so another form may be lower in them. Each value is for the lowest structure found in which the adsorbate stays whole, counted from the clean slab and the free adsorbate, and is negative for binding. A member that reacted in every start, or in effect in its lowest structure, is missing. Reactions weren't searched for and no barrier was calculated, so a member with no remark on a lower product may be only metastable too. Members can also differ in their cell, as each one's coverage shows, and unlike surfaces in their slab's thickness and in how fully they're ended. The methods beyond DFT are single points on r²SCAN+rVV10's structures. The RPA takes the whole slab and PBEsol's orbitals, and rSE adds renormalised single excitations. A CCSD(T)-corrected value is RPA+rSE's on the slab, or failing that r²SCAN+rVV10's, plus CCSD(T)'s difference from it on a capped cluster."], "members": [{"member": "SiH4", "note": "1.1 per nm²; no bond to the surface; in r²SCAN+rVV10 its class is unchecked against measurements; in RPA its class is unchecked against measurements", "RPA": -0.16, "r²SCAN+rVV10": -0.22, "rev-vdW-DF2": -0.2, "vdW-DF2": -0.22}, {"member": "H2S", "note": "1.1 per nm²; no bond to the surface; in r²SCAN+rVV10 its class is unchecked against measurements; in RPA its class is unchecked against measurements", "RPA": -0.17, "r²SCAN+rVV10": -0.26, "rev-vdW-DF2": -0.22, "vdW-DF2": -0.21}, {"member": "HCl", "note": "1.1 per nm²; hydrogen-bonded; the search also met a lower product of a reaction, at -0.56 eV in r²SCAN+rVV10; in r²SCAN+rVV10 its class is unchecked against measurements; its own record has a doubt; in RPA its class is unchecked against measurements", "RPA": -0.26, "r²SCAN+rVV10": -0.4, "rev-vdW-DF2": -0.34, "vdW-DF2": -0.27}], "agreement": {"margin": 0.05, "all methods": {"on_each_member's_sign": {"agree": 3, "disagree": 0}, "on_each_pair's_order": {"agree": 1, "disagree": 0, "too_close_to_tell": 2}}, "r²SCAN+rVV10 against RPA": {"on_each_member's_sign": {"agree": 3, "disagree": 0}, "on_each_pair's_order": {"agree": 2, "disagree": 0, "too_close_to_tell": 1}, "mean_difference": -0.0967, "mean_absolute_difference_as_percent_of_the_mean_size": 49.2, "mean_absolute_difference_in_changes_between_members_as_percent_of_their_mean_size": 80.0}, "rev-vdW-DF2 against RPA": {"on_each_member's_sign": {"agree": 3, "disagree": 0}, "on_each_pair's_order": {"agree": 2, "disagree": 0, "too_close_to_tell": 1}, "mean_difference": -0.0567, "mean_absolute_difference_as_percent_of_the_mean_size": 28.8, "mean_absolute_difference_in_changes_between_members_as_percent_of_their_mean_size": 40.0}, "vdW-DF2 against RPA": {"on_each_member's_sign": {"agree": 3, "disagree": 0}, "on_each_pair's_order": {"agree": 1, "disagree": 0, "too_close_to_tell": 2}, "mean_difference": -0.0367, "mean_absolute_difference_as_percent_of_the_mean_size": 18.6, "mean_absolute_difference_in_changes_between_members_as_percent_of_their_mean_size": 50.0}}}]}